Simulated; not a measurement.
{"material": "amorphous Si₈₃Al₁₂Ta₅ oxide", "family": "silicate, aluminate and oxynitride glasses", "design": {"Al": 12, "Mg": 0, "Sr": 0, "La": 0, "Y": 0, "Sc": 0, "Ta": 5, "Ti": 0, "nitrogen": 0}, "nominal_atomic_percent": {"Si": 27.99, "Al": 4.05, "Ta": 1.69, "O": 66.27}, "method": "One small cell of this glass, which a learned potential quenched from the melt. r²SCAN in the DFT code relaxed the atoms without spin, in a cell whose volume the potential had set, and HSE06 was run on the result. A gap lies between a cell's highest filled and lowest empty levels at Γ, so tail and defect states count. The formation energy is from the elements' crystals and O₂ and N₂ molecules, with no correction. The quench is many orders of magnitude faster than any real melt's, and the glass has no hydrogen or pores, so a deposited film may be denser or lighter. This composition may crystallise or unmix when it is really melted.", "check_against_measurements": "None of these values has been checked against measurements.", "atoms_in_the_cell": {"Al": 4, "O": 53, "Si": 21, "Ta": 2}, "shows_crystalline_order": false, "formation_energy_ev_per_atom": -2.929, "r2scan_gap_ev": 4.745, "hse06_gap_ev": 5.957, "relaxation": {"converged": true, "steps": 9, "energy_change_ev": -0.117, "largest_force_left_ev_per_angstrom": 0.037}, "structure_from_the_learned_potential": {"cubic_cell_side_angstrom": 10.676, "positions_angstrom": {"Al": [[1.285, 4.261, 3.133], [7.899, 7.952, 3.067], [3.512, 3.275, 4.007], [8.363, 3.533, 7.891]], "O": [[8.763, 8.097, 8.048], [3.018, 0.406, 3.739], [1.446, 4.86, 1.541], [6.795, 7.782, 4.506], [1.878, 2.582, 3.48], [6.768, 2.175, 1.311], [4.691, 3.04, 5.24], [4.473, 8.978, 3.531], [9.089, 2.366, 8.969], [8.366, 6.771, 10.673], [9.393, 6.367, 6.105], [4.03, 3.77, 2.456], [6.79, 8.011, 1.727], [2.211, 1.214, 1.292], [5.271, 2.931, 10.02], [1.716, 9.732, 10.6], [3.257, 1.171, 9.648], [2.389, 5.527, 6.79], [6.86, 6.723, 6.951], [2.509, 8.21, 1.986], [6.048, 4.732, 1.332], [1.75, 4.936, 9.383], [6.897, 5.151, 4.938], [1.106, 7.085, 0.078], [2.618, 7.311, 4.512], [10.173, 4.936, 10.569], [6.917, 1.353, 6.018], [3.462, 3.368, 8.135], [4.407, 6.445, 2.768], [6.639, 3.616, 7.495], [10.431, 4.332, 3.907], [6.829, 9.907, 7.544], [7.322, 9.123, 10.015], [4.88, 10.473, 5.656], [9.182, 10.502, 8.811], [2.563, 4.763, 4.383], [8.717, 3.686, 6.101], [7.672, 4.107, 10.278], [4.104, 5.913, 8.578], [0.309, 0.404, 2.869], [5.084, 1.213, 7.916], [8.351, 0.871, 2.955], [5.918, 6.956, 10.085], [8.698, 5.387, 8.409], [8.742, 6.407, 3.344], [9.122, 9.162, 2.571], [9.456, 0.59, 0.637], [3.523, 7.993, 10.18], [7.138, 2.922, 3.811], [5.644, 0.724, 3.254], [3.828, 5.583, 0.431], [4.663, 6.225, 5.591], [0.655, 1.25, 9.71]], "Si": [[4.367, 6.63, 9.979], [8.711, 5.329, 10.11], [4.29, 2.201, 8.934], [5.905, 0.356, 6.815], [2.184, 8.258, 0.39], [7.998, 9.448, 8.585], [2.892, 4.892, 8.229], [7.079, 7.765, 0.192], [6.955, 1.639, 2.836], [6.24, 6.604, 5.429], [3.504, 7.748, 3.181], [6.401, 3.445, 0.392], [4.537, 10.497, 4.054], [1.027, 5.441, 0.094], [3.063, 5.993, 5.381], [1.797, 1.055, 2.838], [9.495, 0.007, 2.198], [4.554, 5.129, 1.811], [1.963, 0.665, 10.456], [9.707, 1.064, 9.734], [8.42, 6.7, 7.365]], "Ta": [[8.976, 5.148, 4.695], [6.519, 3.193, 5.657]]}}, "structure_relaxed_by_dft": {"cubic_cell_side_angstrom": 10.676, "positions_angstrom": {"Al": [[1.247, 4.29, 3.123], [7.874, 7.917, 3.065], [3.493, 3.279, 3.992], [8.311, 3.49, 7.921]], "O": [[8.764, 8.052, 7.985], [3.093, 0.522, 3.712], [1.42, 4.873, 1.525], [6.788, 7.772, 4.513], [1.856, 2.607, 3.452], [6.817, 2.228, 1.384], [4.661, 3.034, 5.23], [4.46, 9.029, 3.532], [9.051, 2.315, 8.992], [8.385, 6.769, 10.675], [9.259, 6.263, 6.009], [4.042, 3.798, 2.459], [6.79, 7.999, 1.7], [2.2, 1.233, 1.273], [5.295, 2.919, 10.068], [1.737, 9.741, 10.599], [3.261, 1.191, 9.649], [2.389, 5.501, 6.78], [6.804, 6.728, 6.96], [2.538, 8.22, 1.967], [6.061, 4.771, 1.35], [1.787, 4.935, 9.384], [6.787, 5.135, 4.96], [1.134, 7.097, 0.062], [2.592, 7.335, 4.501], [10.191, 4.948, 10.515], [6.881, 1.347, 6.004], [3.507, 3.379, 8.151], [4.409, 6.468, 2.797], [6.573, 3.586, 7.552], [10.414, 4.322, 3.92], [6.847, 9.901, 7.534], [7.368, 9.103, 9.993], [4.862, 10.47, 5.682], [9.218, 10.463, 8.776], [2.554, 4.789, 4.356], [8.605, 3.638, 6.145], [7.691, 4.102, 10.296], [4.112, 5.931, 8.571], [0.352, 0.36, 2.862], [5.115, 1.208, 7.945], [8.416, 0.886, 2.979], [5.941, 6.949, 10.057], [8.664, 5.36, 8.391], [8.637, 6.313, 3.322], [9.113, 9.138, 2.583], [9.467, 0.526, 0.632], [3.554, 8.017, 10.168], [7.287, 2.994, 3.874], [5.735, 0.778, 3.345], [3.843, 5.625, 0.44], [4.616, 6.281, 5.603], [0.654, 1.24, 9.688]], "Si": [[4.386, 6.649, 9.973], [8.715, 5.336, 10.093], [4.322, 2.204, 8.955], [5.906, 0.344, 6.824], [2.216, 8.268, 0.372], [8.029, 9.409, 8.551], [2.921, 4.898, 8.224], [7.094, 7.759, 0.175], [7.045, 1.702, 2.907], [6.201, 6.61, 5.438], [3.504, 7.777, 3.186], [6.417, 3.469, 0.437], [4.577, 10.546, 4.07], [1.04, 5.462, 0.072], [3.035, 6.016, 5.37], [1.809, 1.07, 2.82], [9.516, 10.655, 2.211], [4.56, 5.167, 1.823], [1.963, 0.672, 10.446], [9.713, 1.015, 9.73], [8.373, 6.653, 7.314]], "Ta": [[8.853, 5.01, 4.616], [6.483, 3.186, 5.723]]}}, "run_times": ["a learned potential's quench at 7 K/ps in LAMMPS, 4 melts to a run, 4 runs (398 to 403 atoms): 5,399 to 5,579 s each on 4 vCPUs (AMD EPYC).", "a learned potential's quench of 6 small cells in LAMMPS (80 atoms): 323 s on 4 vCPUs (AMD EPYC).", "r²SCAN relaxation, 6 runs (80 atoms): 31 to 54 s each on 16 vCPUs (AMD EPYC).", "r²SCAN single point, 6 runs (80 atoms): 6 to 23 s each on 16 vCPUs (AMD EPYC, Intel Xeon).", "HSE06 single point, 6 runs (80 atoms): 21 to 24 s each on 16 vCPUs (AMD EPYC, Intel Xeon)."]}